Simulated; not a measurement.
{"series": "On α-AlF₃(01-12) with one added AlF₃ unit, one Al atom takes one py after another", "what_changes": "their number", "about": "These values are gathered from the members' own records, and the series may have further members that aren't given here. A pair of members is compared in the methods that have both. The methods disagree on it if two put it in opposite orders, each by more than any stated margin, and it's otherwise too close to tell if one is within that margin. Signs are counted likewise. A percentage is null where the mean size is within the margin. Agreement between methods doesn't show that they're right.", "quantities": [{"quantity": "the energy to take up the last ligand, in eV", "methods_and_checks": ["A model of a step in thermal atomic layer etching. Materials and reagents are varied systematically, so this pair needn't be a known or workable etch. Each value is the energy of its equation's right side less the left, so a large positive one is a very unfavourable step. What isn't in square brackets is a gas. Each gas is the one written molecule, though some would condense or form dimers, as those of Al and Ga do strongly. Plane-wave PAW DFT, with no zero-point terms. Learned potentials proposed the structures, r²SCAN+rVV10 converged them, and any other method is a single point on those. RPBE has no dispersion term, so can put a state that dispersion binds, as it does a large adsorbed molecule, far too high. This sort of step hasn't been checked against measurements on surfaces. With two or more ligands on the atom, one search alone can miss a far lower form. "], "members": [{"member": "1", "note": "[surface] + pyridine → [Al with 1 py]. py is pyridine. By a learned potential, the surface with 1 py on its Al atom is metastable by about 0.8 eV.", "r²SCAN+rVV10": -1.41, "HSE06-D3(BJ)": -1.14, "rev-vdW-DF2": -1.21, "RPBE": -0.27, "ωB97M-V": -1.4}, {"member": "2", "note": "[Al with 1 py] + pyridine → [Al with 2 py]. With 2 py, 1 of the surface's own F has gone to a new site, and that state's energy includes this, on which the methods can differ much. py is pyridine. By a learned potential, the surface with 1 py on its Al atom is metastable by about 0.8 eV. Its own record lists a doubt.", "r²SCAN+rVV10": -1.79, "HSE06-D3(BJ)": -1.93, "rev-vdW-DF2": -1.75, "ωB97M-V": -1.81}]}, {"quantity": "the energy for the atom to leave with its ligands, in eV", "methods_and_checks": ["A model of a step in thermal atomic layer etching. Materials and reagents are varied systematically, so this pair needn't be a known or workable etch. Each value is the energy of its equation's right side less the left, so a large positive one is a very unfavourable step. What isn't in square brackets is a gas. Each gas is the one written molecule, though some would condense or form dimers, as those of Al and Ga do strongly. Plane-wave PAW DFT, with no zero-point terms. Learned potentials proposed the structures, r²SCAN+rVV10 converged them, and any other method is a single point on those. RPBE has no dispersion term, so can put a state that dispersion binds, as it does a large adsorbed molecule, far too high. This sort of step hasn't been checked against measurements on surfaces. With two or more ligands on the atom, one search alone can miss a far lower form. "], "members": [{"member": "1", "note": "[Al with 1 py] → [vacancy] + AlF₃(py). By a learned potential, the surface with 1 py on its Al atom is metastable by about 0.8 eV.", "r²SCAN+rVV10": 2.92, "HSE06-D3(BJ)": 2.4, "rev-vdW-DF2": 2.23, "RPBE": 0.55, "ωB97M-V": 2.79}, {"member": "2", "note": "[Al with 2 py] → [vacancy] + AlF₃(py)₂. With 2 py, 1 of the surface's own F has gone to a new site, and that state's energy includes this, on which the methods can differ much. By a learned potential, the surface with 2 py on its Al atom is metastable by about 0.3 eV. Its own record lists a doubt.", "r²SCAN+rVV10": 3.82, "HSE06-D3(BJ)": 3.52, "rev-vdW-DF2": 3.21, "ωB97M-V": 3.75}]}, {"quantity": "the energy of the whole removal from this site, in eV", "methods_and_checks": ["A model of a step in thermal atomic layer etching. Materials and reagents are varied systematically, so this pair needn't be a known or workable etch. Each value is the energy of its equation's right side less the left, so a large positive one is a very unfavourable step. What isn't in square brackets is a gas. Each gas is the one written molecule, though some would condense or form dimers, as those of Al and Ga do strongly. Plane-wave PAW DFT, with no zero-point terms. Learned potentials proposed the structures, r²SCAN+rVV10 converged them, and any other method is a single point on those. RPBE has no dispersion term, so can put a state that dispersion binds, as it does a large adsorbed molecule, far too high. This sort of step hasn't been checked against measurements on surfaces. With two or more ligands on the atom, one search alone can miss a far lower form. "], "members": [{"member": "1", "note": "[surface] + pyridine → [vacancy] + AlF₃(py).", "r²SCAN+rVV10": 1.51, "HSE06-D3(BJ)": 1.25, "rev-vdW-DF2": 1.02, "RPBE": 0.28, "ωB97M-V": 1.39}, {"member": "2", "note": "[surface] + 2 pyridine → [vacancy] + AlF₃(py)₂. Its own record lists a doubt.", "r²SCAN+rVV10": 0.61, "HSE06-D3(BJ)": 0.46, "rev-vdW-DF2": 0.25, "RPBE": -0.12, "ωB97M-V": 0.54}], "agreement": {"margin": 0.03, "all methods but RPBE": {"on_each_member's_sign": {"agree": 2, "disagree": 0}, "on_each_pair's_order": {"agree": 1, "disagree": 0}}, "all methods": {"on_each_member's_sign": {"agree": 1, "disagree": 1}, "on_each_pair's_order": {"agree": 1, "disagree": 0}}, "HSE06-D3(BJ) against r²SCAN+rVV10": {"on_each_member's_sign": {"agree": 2, "disagree": 0}, "on_each_pair's_order": {"agree": 1, "disagree": 0}, "mean_difference": -0.205, "mean_absolute_difference_as_percent_of_the_mean_size": 19.3, "mean_absolute_difference_in_changes_between_members_as_percent_of_their_mean_size": 12.2}, "rev-vdW-DF2 against r²SCAN+rVV10": {"on_each_member's_sign": {"agree": 2, "disagree": 0}, "on_each_pair's_order": {"agree": 1, "disagree": 0}, "mean_difference": -0.425, "mean_absolute_difference_as_percent_of_the_mean_size": 40.1, "mean_absolute_difference_in_changes_between_members_as_percent_of_their_mean_size": 14.4}, "ωB97M-V against r²SCAN+rVV10": {"on_each_member's_sign": {"agree": 2, "disagree": 0}, "on_each_pair's_order": {"agree": 1, "disagree": 0}, "mean_difference": -0.095, "mean_absolute_difference_as_percent_of_the_mean_size": 9.0, "mean_absolute_difference_in_changes_between_members_as_percent_of_their_mean_size": 5.6}, "RPBE against r²SCAN+rVV10": {"on_each_member's_sign": {"agree": 1, "disagree": 1}, "on_each_pair's_order": {"agree": 1, "disagree": 0}, "mean_difference": -0.98, "mean_absolute_difference_as_percent_of_the_mean_size": 92.5, "mean_absolute_difference_in_changes_between_members_as_percent_of_their_mean_size": 55.6}}}, {"quantity": "the energy of the whole removal from the bulk crystal, in eV", "methods_and_checks": ["A model of a step in thermal atomic layer etching. Materials and reagents are varied systematically, so this pair needn't be a known or workable etch. Each value is the energy of its equation's right side less the left, so a large positive one is a very unfavourable step. What isn't in square brackets is a gas. Each gas is the one written molecule, though some would condense or form dimers, as those of Al and Ga do strongly. Plane-wave PAW DFT, with no zero-point terms. Learned potentials proposed the structures, r²SCAN+rVV10 converged them, and any other method is a single point on those. RPBE has no dispersion term, so can put a state that dispersion binds, as it does a large adsorbed molecule, far too high. This sort of step hasn't been checked against measurements on surfaces. With two or more ligands on the atom, one search alone can miss a far lower form. "], "members": [{"member": "1", "note": "[Al's share of the crystal] + pyridine → AlF₃(py).", "r²SCAN+rVV10": 1.42, "HSE06-D3(BJ)": 1.2, "rev-vdW-DF2": 0.99, "RPBE": 0.28, "ωB97M-V": 1.33}, {"member": "2", "note": "[Al's share of the crystal] + 2 pyridine → AlF₃(py)₂. Its own record lists a doubt.", "r²SCAN+rVV10": 0.53, "HSE06-D3(BJ)": 0.4, "rev-vdW-DF2": 0.23, "RPBE": -0.12, "ωB97M-V": 0.48}], "agreement": {"margin": 0.03, "all methods but RPBE": {"on_each_member's_sign": {"agree": 2, "disagree": 0}, "on_each_pair's_order": {"agree": 1, "disagree": 0}}, "all methods": {"on_each_member's_sign": {"agree": 1, "disagree": 1}, "on_each_pair's_order": {"agree": 1, "disagree": 0}}, "HSE06-D3(BJ) against r²SCAN+rVV10": {"on_each_member's_sign": {"agree": 2, "disagree": 0}, "on_each_pair's_order": {"agree": 1, "disagree": 0}, "mean_difference": -0.175, "mean_absolute_difference_as_percent_of_the_mean_size": 17.9, "mean_absolute_difference_in_changes_between_members_as_percent_of_their_mean_size": 10.1}, "rev-vdW-DF2 against r²SCAN+rVV10": {"on_each_member's_sign": {"agree": 2, "disagree": 0}, "on_each_pair's_order": {"agree": 1, "disagree": 0}, "mean_difference": -0.365, "mean_absolute_difference_as_percent_of_the_mean_size": 37.4, "mean_absolute_difference_in_changes_between_members_as_percent_of_their_mean_size": 14.6}, "ωB97M-V against r²SCAN+rVV10": {"on_each_member's_sign": {"agree": 2, "disagree": 0}, "on_each_pair's_order": {"agree": 1, "disagree": 0}, "mean_difference": -0.07, "mean_absolute_difference_as_percent_of_the_mean_size": 7.2, "mean_absolute_difference_in_changes_between_members_as_percent_of_their_mean_size": 4.5}, "RPBE against r²SCAN+rVV10": {"on_each_member's_sign": {"agree": 1, "disagree": 1}, "on_each_pair's_order": {"agree": 1, "disagree": 0}, "mean_difference": -0.895, "mean_absolute_difference_as_percent_of_the_mean_size": 91.8, "mean_absolute_difference_in_changes_between_members_as_percent_of_their_mean_size": 55.1}}}]}